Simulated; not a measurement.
{"formula": "TaAu3Po4", "space_group": "P-43m", "property": "band gap", "method": {"name": "HSE06, without phonons or spin–orbit coupling, but for the values that name the coupling", "program": "dft", "known_error": "We have no test against measurement on compounds of Po or At, and in our tests on 56 of Tl, Pb or Bi, HSE06 without spin–orbit coupling missed the measured gap by 0.5 eV on average, and was usually too wide."}, "notes": ["The change that spin–orbit coupling makes to the gap is from HSE06 made self-consistent with it.", "In our tests on 16 gaps under 4 eV, HSE06 with the coupling was 0.2 eV narrower than measured on average, and it can be 1 eV narrower in an ionic crystal.", "The remaining notes are on the crystal's structure and ground state.", "Nearly all the compounds of Po from which the hull is built are copies of like elements' compounds, so a missing competing phase is likelier than usual.", "The ground state's two gaps alone don't show whether spin–orbit coupling has inverted the bands."], "values": {"band_gap_eV": 1.0, "gap_type": "indirect", "valence_top_at": "R", "conduction_bottom_at": "Γ", "least_direct_gap_eV": 1.21, "least_direct_gap_at": "Γ", "band_gap_with_spin_orbit_eV": 0.7, "least_direct_gap_with_spin_orbit_eV": 1.21}, "structure": {"cell": {"a": 6.311}, "sites": [["Ta", "1a", 0, 0, 0], ["Au", "3d", 0.5, 0, 0], ["Po", "4e", 0.2598, 0.2598, 0.2598]], "relaxed_in": "r²SCAN+rVV10", "starting_structure": "a guess, made by putting other elements into another crystal's structure, with its cell estimated from like compounds, by learned potentials and a fit to DFT's volumes"}, "ground_state": {"method": "r²SCAN+rVV10", "program": "dft", "energy_above_hull_meV_per_atom": 64, "band_gap_eV": 0.61, "band_gap_with_spin_orbit_eV": 0.39, "magnetic_order": "none"}, "run_times": {"this_property": ["HSE06 single point with band energies (8 atoms, 54 k-points, bands at 4 k-points): 22 s on 16 vCPUs (AMD EPYC).", "HSE06+SOC single point (8 atoms, 54 k-points): 5.8 min on 16 vCPUs (Intel Xeon).", "Together these used 99 vCPU-minutes."]}}